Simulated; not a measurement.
{"formula": "Ca2Mn12P7", "space_group": "P-6", "property": "orbital make-up of the electronic states", "method": {"name": "r²SCAN, with Löwdin's projections of the states", "program": "our DFT code", "known_error": "In our tests on 61 crystals, our DFT code and VASP agreed within 0.05 eV on a centre and 1 point on a share nine times in ten, but another choice of orbitals often changes a share by 10 to 60% of itself, and typically moves a centre by 0.1 eV, or by 0.3 for an early metal's d and 0.7 for a metal's p."}, "notes": ["Our DFT code projects the states on free atoms' orbitals, made orthogonal by Löwdin's method, and our own script averages over energy, so counts and shares are approximate.", "A shell's centre is the mean energy of the middle 80% of its filled states, over all its element's atoms, and its marks are the means around their 10% and 90% points. Its count includes its share of the bonds, so a formally empty shell has one too.", "Energies are from the Fermi level, and states are counted down to −12 eV, or −17 for P 3p. A shell may have gaps between its marks, so its centre is a mean and needn't be a level. Weight in a distant band can pull a mark far out, and the centre too.", "Densities of states are of both spins, and are converged to about 5%, except beside narrow peaks and in dips. Those at the Fermi level are averaged over about 0.1 eV, so beside a steep edge they take in its tail.", "The rest of the states lies in shells that aren't named, such as most elements' outer s, or in no orbital, as between the atoms. Most metals' empty p shells aren't projected on, so their neighbours' counts and shares take in part of that weight.", "The empty d shell of Ca is projected on for the shares, and not for the counts.", "The d shell of Ca is wide enough to take in part of the neighbours' states, so its weight at the Fermi level can be too high.", "The remaining notes are on the crystal's structure and ground state.", "r²SCAN can give a metal moments that are too large, or that the real one lacks, and can choose the wrong order.", "r²SCAN's large moments on Mn made several metals' volumes over 5% too large in our tests."], "values": {"filled_shells": {"Mn 3d": {"electrons_per_atom": 5.8, "centre_eV": -3.01, "lower_mark_eV": -5.2, "upper_mark_eV": -0.9}, "P 3p": {"electrons_per_atom": 4.2, "centre_eV": -4.74, "lower_mark_eV": -6.7, "upper_mark_eV": -1.8}}, "states_at_the_fermi_level_per_eV_per_atom": 0.5, "mean_states_per_eV_per_atom_in_ranges_from_the_fermi_level": {"−1.5 to 0 eV": 0.49, "−0.3 to 0 eV": 0.59, "0 to 0.3 eV": 0.45, "0 to 1.5 eV": 0.77}, "shares_at_the_fermi_level_percent": {"Mn 3d": 74, "Ca 3d": 6, "P 3p": 6, "the rest": 15}, "states_at_the_fermi_level_per_eV_per_atom_of_its_element": {"Ca 3d": 0.31, "Mn 3d": 0.64, "P 3p": 0.084}}, "structure": {"cell": {"a": 9.575, "c": 3.826}, "sites": [["Ca", "1a", 0, 0, 0], ["Ca", "1d", "1/3", "2/3", 0.5], ["Mn", "3j", 0.091, 0.3806, 0], ["Mn", "3j", 0.3872, 0.215, 0], ["Mn", "3k", 0.0524, 0.7654, 0.5], ["Mn", "3k", 0.5403, 0.1057, 0.5], ["P", "1e", "2/3", "1/3", 0], ["P", "3j", 0.0834, 0.6291, 0], ["P", "3k", 0.2531, 0.0439, 0.5]], "relaxed_in": "r²SCAN", "starting_structure": "a guess, made by putting other elements into another crystal's structure, and relaxing or resizing it with learned potentials"}, "ground_state": {"method": "r²SCAN", "program": "our DFT code", "energy_above_hull_meV_per_atom": 27, "magnetic_order": "ferrimagnetic"}, "notes_on_the_results": {"notes": ["Within 1.5 eV of the Fermi level the density of states, per eV and atom and averaged over about 0.1 eV, is highest (1.09) at +1.15 eV. Within 1.5 eV of the Fermi level it is lowest (0.33) at −0.50 eV."]}, "run_times": {"this_property": ["Our DFT code, r²SCAN single point with density of states, 2 runs (21 atoms, 225 k-points, 1,088-point k-mesh for the density of states, spin-polarised): 2.5 to 2.6 min each on 16 vCPUs (AMD EPYC).", "Of these, the runs added for the analysis of the shells (methods run: r²SCAN) used 40 vCPU-minutes.", "Of these, the runs added for the analysis of the Fermi level (methods run: r²SCAN) used 41 vCPU-minutes.", "A calculation may also rest on runs that weren't added for it."]}}